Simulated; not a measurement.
{"series": "Ideal strengths of D0₂₃ ZrAl3", "what_changes": "the load", "about": "These values are gathered from the members' own records, and the series may have further members that aren't given here. A pair of members is compared in the methods that have both. The methods disagree on it if two put it in opposite orders, each by more than any stated margin, and it's otherwise too close to tell if one is within that margin. Signs are counted likewise. A percentage is null where the mean size is within the margin. Agreement between methods doesn't show that they're right.", "quantities": [{"quantity": "the peak stress, in GPa", "methods_and_checks": [{"for": ["tension along [0 0 1]", "tension along [1 0 0]", "tension along [1 1 0]"], "about": "The ideal strength is the first peak of the true stress against the engineering strain, along a path that keeps the cell's periodicity and the symmetry that the load leaves. It is an upper bound for a crystal with no defects, and real ones usually fail far below it. Each functional followed its own path in VASP 6.6.1 (a patched build). On the cases calculated so far, the main method missed its check against published measurements, most of them taken from abstracts or at second hand: the limit in tension should be at least the strength of the best whiskers, nanowires and sheets, and was 2.4 times that at the median of 31 axes. But it was over 10% below in 5, mostly fcc metals along [1 1 0], whose measurements are themselves doubtful. Over all, the order was right in 84% of the pairs whose measurements differ by over 30%."}, {"for": ["shear on (0 0 1) along [0 1 0]", "shear on (0 0 1) along [1 1 0]", "shear on (0 1 0) along [1 0 0]"], "about": "The ideal strength is the first peak of the true stress against the engineering strain, along a path that keeps the cell's periodicity and the symmetry that the load leaves. It is an upper bound for a crystal with no defects, and real ones usually fail far below it. Each functional followed its own path in VASP 6.6.1 (a patched build). On the cases calculated so far, the main method missed its check against published measurements, most of them taken from abstracts or at second hand: a crystal's lowest limit in shear differed from the stress at an indenter's first pop-in by 38% (1.9 GPa) at the median of 22 crystals, and was the higher in 12, and the order was right in 83% of the pairs whose measurements differ by over 30%."}], "members": [{"member": "tension along [0 0 1]", "note": "In r²SCAN the path becomes unstable at about 14.5% strain and 20.4 GPa, which is 95% of its highest stress, by a soft phonon at q = (0.5, 0.5, 0). Beyond that the crystal would leave this path. It may fail there, or turn into a less symmetric form that carries more, which wasn't followed.", "r2SCAN": 21.3, "PBEsol": 21.3, "RPBE": 18.9}, {"member": "tension along [1 0 0]", "note": "In r²SCAN the path becomes unstable at about 12.3% strain and 18.8 GPa, which is 84% of its highest stress, by a soft phonon at q = (0, 0, 1). Beyond that the crystal would leave this path. It may fail there, or turn into a less symmetric form that carries more, which wasn't followed.", "r2SCAN": 22.2, "PBEsol": 20.7, "RPBE": 18.8}, {"member": "tension along [1 1 0]", "r2SCAN": 18.5, "PBEsol": 17.5, "RPBE": 15.7}, {"member": "shear on (0 0 1) along [0 1 0]", "r2SCAN": 14.9, "PBEsol": 14.2, "RPBE": 12.4}, {"member": "shear on (0 0 1) along [1 1 0]", "r2SCAN": 13.6, "PBEsol": 12.7, "RPBE": 11.3}, {"member": "shear on (0 1 0) along [1 0 0]", "r2SCAN": 18.1, "PBEsol": 17.2, "RPBE": 15.4}], "agreement": {"margin": 0.2, "all methods": {"on_each_member's_sign": {"agree": 6, "disagree": 0}, "on_each_pair's_order": {"agree": 14, "disagree": 1}}, "PBEsol against r2SCAN": {"on_each_member's_sign": {"agree": 6, "disagree": 0}, "on_each_pair's_order": {"agree": 14, "disagree": 1}, "mean_difference": -0.833, "mean_absolute_difference_as_percent_of_the_mean_size": 4.6, "mean_absolute_difference_in_changes_between_members_as_percent_of_their_mean_size": 13.4}, "RPBE against r2SCAN": {"on_each_member's_sign": {"agree": 6, "disagree": 0}, "on_each_pair's_order": {"agree": 14, "disagree": 0, "too_close_to_tell": 1}, "mean_difference": -2.68, "mean_absolute_difference_as_percent_of_the_mean_size": 14.8, "mean_absolute_difference_in_changes_between_members_as_percent_of_their_mean_size": 11.0}}}, {"quantity": "the strain at the peak, in per cent", "methods_and_checks": [{"for": ["tension along [0 0 1]", "tension along [1 0 0]", "tension along [1 1 0]"], "about": "The ideal strength is the first peak of the true stress against the engineering strain, along a path that keeps the cell's periodicity and the symmetry that the load leaves. It is an upper bound for a crystal with no defects, and real ones usually fail far below it. Each functional followed its own path in VASP 6.6.1 (a patched build). On the cases calculated so far, the main method missed its check against published measurements, most of them taken from abstracts or at second hand: the limit in tension should be at least the strength of the best whiskers, nanowires and sheets, and was 2.4 times that at the median of 31 axes. But it was over 10% below in 5, mostly fcc metals along [1 1 0], whose measurements are themselves doubtful. Over all, the order was right in 84% of the pairs whose measurements differ by over 30%."}, {"for": ["shear on (0 0 1) along [0 1 0]", "shear on (0 0 1) along [1 1 0]", "shear on (0 1 0) along [1 0 0]"], "about": "The ideal strength is the first peak of the true stress against the engineering strain, along a path that keeps the cell's periodicity and the symmetry that the load leaves. It is an upper bound for a crystal with no defects, and real ones usually fail far below it. Each functional followed its own path in VASP 6.6.1 (a patched build). On the cases calculated so far, the main method missed its check against published measurements, most of them taken from abstracts or at second hand: a crystal's lowest limit in shear differed from the stress at an indenter's first pop-in by 38% (1.9 GPa) at the median of 22 crystals, and was the higher in 12, and the order was right in 83% of the pairs whose measurements differ by over 30%."}], "members": [{"member": "tension along [0 0 1]", "note": "In r²SCAN the path becomes unstable at about 14.5% strain and 20.4 GPa, which is 95% of its highest stress, by a soft phonon at q = (0.5, 0.5, 0). Beyond that the crystal would leave this path. It may fail there, or turn into a less symmetric form that carries more, which wasn't followed.", "r2SCAN": 17.5, "PBEsol": 18.8, "RPBE": 17.5}, {"member": "tension along [1 0 0]", "note": "In r²SCAN the path becomes unstable at about 12.3% strain and 18.8 GPa, which is 84% of its highest stress, by a soft phonon at q = (0, 0, 1). Beyond that the crystal would leave this path. It may fail there, or turn into a less symmetric form that carries more, which wasn't followed.", "r2SCAN": 20.0, "PBEsol": 20.0, "RPBE": 20.0}, {"member": "tension along [1 1 0]", "r2SCAN": 17.5, "PBEsol": 17.5, "RPBE": 17.5}, {"member": "shear on (0 0 1) along [0 1 0]", "r2SCAN": 24.5, "PBEsol": 24.5, "RPBE": 22.8}, {"member": "shear on (0 0 1) along [1 1 0]", "r2SCAN": 19.2, "PBEsol": 19.0, "RPBE": 19.0}, {"member": "shear on (0 1 0) along [1 0 0]", "r2SCAN": 28.0, "PBEsol": 24.5, "RPBE": 26.0}], "agreement": {"margin": 2.0, "all methods": {"on_each_member's_sign": {"agree": 6, "disagree": 0}, "on_each_pair's_order": {"agree": 9, "disagree": 0, "too_close_to_tell": 6}}, "PBEsol against r2SCAN": {"on_each_member's_sign": {"agree": 6, "disagree": 0}, "on_each_pair's_order": {"agree": 9, "disagree": 0, "too_close_to_tell": 6}, "mean_difference": -0.4, "mean_absolute_difference_as_percent_of_the_mean_size": 3.9, "mean_absolute_difference_in_changes_between_members_as_percent_of_their_mean_size": 33.1}, "RPBE against r2SCAN": {"on_each_member's_sign": {"agree": 6, "disagree": 0}, "on_each_pair's_order": {"agree": 11, "disagree": 0, "too_close_to_tell": 4}, "mean_difference": -0.65, "mean_absolute_difference_as_percent_of_the_mean_size": 3.1, "mean_absolute_difference_in_changes_between_members_as_percent_of_their_mean_size": 20.6}}}]}